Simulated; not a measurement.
{"solid": "MoOBr3", "about": "A crystal that was tested as a rival to conductors in their atomic layer deposition. It may be unstable, or no solid at these temperatures. It was relaxed from a database's structure, with no shaking. No other forms were searched, so this needn't be the lowest or the usual one.", "method": "Plane-wave PAW DFT, with no Hubbard U or spin–orbit coupling. rev-vdW-DF2 made the structures, and the other functionals are single points on those. Each energy had a search for lower electronic states, and is extrapolated to no smearing. optB88-vdW is close kin to rev-vdW-DF2, so their agreement shows little, and RPBE has no dispersion, which leaves layered and molecular crystals strained or unbound. Every functional's thermal terms come from rev-vdW-DF2's harmonic phonons (by phonopy), at a fixed volume, with no electronic, magnetic or configurational entropy. Melting, sublimation and other changes of phase are ignored.", "lab_check": "This sort of solid hasn't been checked against measurements here.", "formation_in_eV_an_atom": {"from": "solid Mo and O₂ as an ideal gas at 1 bar and Br₂ as an ideal gas at 1 bar", "static_energy": {"rev-vdW-DF2": -1.155, "r²SCAN+rVV10": -1.266, "optB88-vdW": -1.244, "RPBE": -0.887}, "agreement_on_that": "The methods agree on the sign, and range over 0.38 eV an atom, or 33% of their mean.", "enthalpy_at_298_K": {"rev-vdW-DF2": -1.139, "r²SCAN+rVV10": -1.25, "optB88-vdW": -1.229, "RPBE": -0.872}, "free_energy_at_200_°C": {"rev-vdW-DF2": -0.83, "r²SCAN+rVV10": -0.941, "optB88-vdW": -0.92, "RPBE": -0.563}, "free_energy_at_300_°C": {"rev-vdW-DF2": -0.767, "r²SCAN+rVV10": -0.878, "optB88-vdW": -0.857, "RPBE": -0.5}, "free_energy_at_400_°C": {"rev-vdW-DF2": -0.705, "r²SCAN+rVV10": -0.816, "optB88-vdW": -0.795, "RPBE": -0.438}}, "in_rev-vdW-DF2": {"space_group": "P2_1/c (14)", "volume_in_Å³_an_atom": 25.7, "shortest_distances_in_Å": {"Br–Mo": 2.445, "Br–O": 3.107, "Mo–O": 1.741}, "structure": {"cell": {"a_Å": 3.868, "b_Å": 11.524, "c_Å": 12.155, "alpha": 90.0, "beta": 108.454, "gamma": 90.0}, "fractional_positions": "Mo 0.1962 0.6197 0.6195; Mo 0.1962 0.8803 0.1195; Mo 0.8038 0.3803 0.3805; Mo 0.8038 0.1197 0.8805; Br 0.3342 0.6093 0.8300; Br 0.6658 0.3907 0.1700; Br 0.3342 0.8907 0.3300; Br 0.6658 0.1093 0.6700; Br 0.8873 0.1698 0.3908; Br 0.1127 0.8302 0.6092; Br 0.1127 0.6698 0.1092; Br 0.8873 0.3302 0.8908; Br 0.1064 0.3925 0.6076; Br 0.8936 0.6075 0.3924; Br 0.1064 0.1075 0.1076; Br 0.8936 0.8925 0.8924; O 0.6392 0.6133 0.6131; O 0.3608 0.3867 0.3869; O 0.6392 0.8867 0.1131; O 0.3608 0.1133 0.8869"}, "phonons": {"atoms_in_the_supercell": 60, "highest_in_cm⁻¹_with_no_LO–TO_splitting": 926, "zero_point_energy_in_eV_an_atom": 0.037, "entropy_at_298_K_in_J/K_a_mole_of_formula_units": 183.2}}, "Kohn–Sham_gap_in_eV_on_the_k-mesh,_which_can_miss_the_band_edges_or_a_crossing": {"rev-vdW-DF2": 0.22, "r²SCAN+rVV10": 0.57, "optB88-vdW": 0.25, "RPBE": 0.29}, "moments_in_μB": {"rev-vdW-DF2": {"largest_on_an_atom": 0.72, "net_a_formula_unit": 0.0}, "r²SCAN+rVV10": {"largest_on_an_atom": 0.8, "net_a_formula_unit": 0.0}, "optB88-vdW": {"largest_on_an_atom": 0.72, "net_a_formula_unit": 0.0}, "RPBE": {"largest_on_an_atom": 0.75, "net_a_formula_unit": 0.0}}, "doubts": ["Only collinear magnetic orders that fit this cell were searched. Without a U these functionals describe such a salt's open d shells poorly."], "run_times": ["rev-vdW-DF2 relaxation of a crystal (20 atoms): 42 s on 16 vCPUs (Intel Xeon).", "rev-vdW-DF2 single point, with a search for lower electronic states (20 atoms): 169 s on 16 vCPUs (Intel Xeon).", "r²SCAN+rVV10 single point, with a search for lower electronic states (20 atoms): 75 s on 16 vCPUs (AMD EPYC).", "optB88-vdW single point, with a search for lower electronic states (20 atoms): 69 s on 16 vCPUs (Intel Xeon).", "RPBE single point, with a search for lower electronic states (20 atoms): 65 s on 16 vCPUs (Intel Xeon).", "rev-vdW-DF2 forces for phonopy's finite displacements, in the DFT code (60 atoms): 2,994 s on 16 vCPUs (Intel Xeon)."]}